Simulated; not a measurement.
{"material": "amorphous Si₈₈Al₁₂ oxynitride with 19% N", "family": "silicate, aluminate and oxynitride glasses", "design": {"Al": 12, "Mg": 0, "Sr": 0, "La": 0, "Y": 0, "Sc": 0, "Ta": 0, "Ti": 0, "nitrogen": 19}, "nominal_atomic_percent": {"Si": 31.75, "Al": 4.33, "O": 51.78, "N": 12.14}, "method": "One small cell of this glass, which a learned potential quenched from the melt. r²SCAN in the DFT code relaxed the atoms without spin, in a cell whose volume the potential had set, and HSE06 was run on the result. A gap lies between a cell's highest filled and lowest empty levels at Γ, so tail and defect states count. The formation energy is from the elements' crystals and O₂ and N₂ molecules, with no correction. The quench is many orders of magnitude faster than any real melt's, and the glass has no hydrogen or pores, so a deposited film may be denser or lighter. This composition may crystallise, unmix or lose nitrogen when it is really melted.", "check_against_measurements": "None of these values has been checked against measurements.", "atoms_in_the_cell": {"Al": 4, "N": 10, "O": 41, "Si": 25}, "shows_crystalline_order": false, "formation_energy_ev_per_atom": -2.5, "r2scan_gap_ev": 4.263, "hse06_gap_ev": 5.258, "relaxation": {"converged": true, "steps": 5, "energy_change_ev": -0.071, "largest_force_left_ev_per_angstrom": 0.031}, "structure_from_the_learned_potential": {"cubic_cell_side_angstrom": 10.259, "positions_angstrom": {"Al": [[1.801, 4.634, 2.101], [4.794, 8.275, 6.678], [3.291, 5.333, 5.896], [1.282, 7.775, 1.977]], "N": [[1.496, 5.914, 5.666], [4.505, 4.806, 4.432], [3.351, 3.672, 2.064], [1.098, 6.793, 8.511], [6.744, 3.998, 6.128], [0.716, 4.117, 3.533], [5.645, 9.094, 8.2], [8.28, 2.799, 0.613], [10.164, 7.607, 0.738], [7.68, 5.411, 1.85]], "O": [[2.48, 1.233, 1.435], [7.966, 7.934, 2.47], [2.59, 8.858, 1.855], [0.049, 9.066, 2.725], [10.067, 1.543, 3.451], [5.35, 1.742, 4.955], [9.5, 6.36, 3.908], [10.135, 7.876, 6.43], [9.41, 3.112, 5.642], [4.233, 0.181, 3.051], [4.975, 6.431, 6.272], [5.254, 9.291, 5.285], [3.041, 4.25, 7.263], [8.355, 3.346, 3.381], [1.708, 6.371, 2.965], [1.767, 9.542, 8.994], [6.202, 7.178, 10.171], [1.811, 0.095, 3.92], [8.382, 3.372, 8.145], [1.284, 5.308, 0.599], [8.103, 9.255, 7.246], [4.999, 1.624, 1.006], [4.687, 2.37, 7.448], [9.407, 9.831, 4.963], [3.078, 8.162, 7.063], [3.649, 7.804, 9.563], [6.867, 1.204, 6.902], [9.309, 5.445, 6.826], [9.267, 5.286, 9.633], [6.963, 6.232, 4.409], [7.496, 0.637, 9.308], [2.049, 1.782, 7.957], [3.404, 2.963, 9.701], [6.023, 3.431, 2.487], [0.189, 0.189, 7.165], [8.699, 10.157, 1.099], [6.699, 4.675, 9.856], [10.172, 1.199, 9.569], [6.521, 0.26, 3.029], [5.061, 5.687, 1.731], [5.336, 9.351, 0.76]], "Si": [[0.285, 6.245, 9.987], [0.409, 6.425, 6.915], [7.583, 3.661, 2.027], [0.169, 0.045, 3.839], [2.38, 8.07, 8.523], [8.477, 4.027, 6.646], [6.96, 10.192, 7.94], [5.448, 0.299, 1.774], [8.687, 1.157, 0.026], [1.009, 0.637, 8.474], [2.654, 0.039, 2.52], [0.725, 5.698, 4.169], [9.12, 8.663, 1.573], [9.511, 9.335, 6.498], [3.267, 2.884, 8.074], [6.369, 5.813, 0.751], [4.718, 4.412, 2.761], [5.894, 5.351, 5.297], [5.44, 0.273, 4.318], [9.785, 3.037, 4.033], [5.188, 8.379, 9.699], [5.908, 2.408, 6.374], [8.21, 4.043, 9.615], [8.035, 6.445, 3.181], [3.55, 2.419, 0.952]]}}, "structure_relaxed_by_dft": {"cubic_cell_side_angstrom": 10.259, "positions_angstrom": {"Al": [[1.791, 4.63, 2.088], [4.803, 8.262, 6.684], [3.272, 5.322, 5.905], [1.272, 7.767, 1.991]], "N": [[1.482, 5.912, 5.668], [4.493, 4.819, 4.437], [3.356, 3.677, 2.063], [1.097, 6.785, 8.511], [6.747, 3.998, 6.112], [0.723, 4.104, 3.528], [5.635, 9.104, 8.203], [8.281, 2.802, 0.611], [10.163, 7.579, 0.76], [7.7, 5.409, 1.826]], "O": [[2.499, 1.224, 1.413], [7.959, 7.932, 2.471], [2.569, 8.861, 1.858], [0.046, 9.085, 2.723], [10.035, 1.547, 3.44], [5.348, 1.749, 4.947], [9.503, 6.349, 3.903], [10.148, 7.893, 6.443], [9.427, 3.137, 5.649], [4.218, 0.182, 3.045], [5.004, 6.424, 6.286], [5.256, 9.289, 5.285], [3.019, 4.263, 7.285], [8.349, 3.38, 3.399], [1.708, 6.35, 2.963], [1.765, 9.517, 8.982], [6.216, 7.183, 10.16], [1.799, 0.121, 3.908], [8.378, 3.378, 8.146], [1.299, 5.297, 0.576], [8.082, 9.242, 7.221], [5.02, 1.634, 1.011], [4.674, 2.373, 7.422], [9.428, 9.854, 4.981], [3.087, 8.131, 7.066], [3.651, 7.797, 9.57], [6.854, 1.2, 6.889], [9.29, 5.461, 6.839], [9.256, 5.289, 9.634], [6.967, 6.212, 4.397], [7.546, 0.636, 9.27], [2.066, 1.766, 7.977], [3.424, 2.975, 9.701], [6.033, 3.444, 2.501], [0.161, 0.216, 7.198], [8.684, 10.144, 1.083], [6.68, 4.67, 9.856], [10.208, 1.183, 9.611], [6.497, 0.262, 3.028], [5.066, 5.687, 1.728], [5.35, 9.359, 0.758]], "Si": [[0.286, 6.226, 9.983], [0.402, 6.43, 6.918], [7.585, 3.662, 2.036], [0.168, 0.059, 3.84], [2.383, 8.054, 8.52], [8.478, 4.037, 6.647], [6.959, 10.187, 7.926], [5.433, 0.296, 1.78], [8.708, 1.16, 0.02], [1.025, 0.627, 8.49], [2.641, 0.04, 2.516], [0.725, 5.684, 4.167], [9.121, 8.657, 1.58], [9.512, 9.345, 6.514], [3.269, 2.887, 8.076], [6.368, 5.815, 0.747], [4.718, 4.412, 2.765], [5.892, 5.355, 5.292], [5.426, 0.271, 4.318], [9.781, 3.041, 4.041], [5.188, 8.377, 9.699], [5.903, 2.411, 6.367], [8.193, 4.056, 9.612], [8.04, 6.433, 3.174], [3.57, 2.428, 0.95]]}}, "run_times": ["a learned potential's quench at 7 K/ps in LAMMPS, 4 melts to a run, 4 runs (399 to 402 atoms): 4,219 to 6,765 s each on 4 vCPUs (AMD EPYC).", "a learned potential's quench of 6 small cells in LAMMPS (80 atoms): 393 s on 4 vCPUs (AMD EPYC).", "r²SCAN relaxation, 6 runs (78 to 80 atoms): 20 to 34 s each on 16 vCPUs (Intel Xeon).", "r²SCAN single point, 6 runs (78 to 80 atoms): 6 to 9 s each on 16 vCPUs (Intel Xeon).", "HSE06 single point, 6 runs (78 to 80 atoms): 15 to 27 s each on 16 vCPUs (Intel Xeon)."]}